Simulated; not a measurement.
{"material": "C2/c Bi₂Se₃O₁₀(100) on P2₁/c ZnAs₂(100)", "family": "junctions of semiconductors and insulators", "design": {"substrate": "ZnAs2", "film": "Bi2Se3O10", "fit": 1}, "method": "One abrupt interface between two stoichiometric slabs in vacuum, at 0 K, with the film strained to the substrate. Indices are on the axes of each space group's standard setting. Each crystal was relaxed beforehand in r²SCAN+rVV10 in VASP. The learned potential PET-MAD ranked its faces and endings, and with D3 chose the arrangement, and but for magnetic metals and some other magnets set the film's thinning and inner displacements and each slab's far face, which DFT holds as they are. r²SCAN+rVV10 in our DFT code (PAW, 480 eV, dipole correction) relaxed up to 6 Å on each side of the interface, and the same atoms of each slab alone, for up to three pairs of endings. The values are those of the pair with the highest work of separation less the cost of its two cuts, which is the potential's less what the bare slabs gain in DFT. Band edges are those of the unstrained bulk crystals in HSE06, plus any spin–orbit shift, lined up by the atoms' potentials in each slab's middle, and followed to the interface along any field there. The spin–orbit shifts of Bi₂Se₃O₁₀ are HSE06's own, on that build. They're how far the whole zone's edges move, against the mean potential, when the coupling is turned on. The spin–orbit shifts of ZnAs₂ are from r²SCAN in VASP.", "check_against_measurements": {"summary": "The valence offsets were compared with published measurements on 103 pairs, whatever face was measured, and the conduction offsets on 40, many of them derived from measured gaps. They were 0.91 and 0.93 eV off (root mean square). Half of the valence offsets were within 0.38 eV, but 19 missed by over 1 eV, and the worst by 3.9 eV. Sorted afterwards, those with a face that is said to be made neutral by a partly filled plane, or with a warning of a field, did no better than predicting no change, and those with a gap of over 6 eV were about 1.2 eV off. The work and the dipole are unchecked. About a fifth of the library was added after this comparison: most of its magnets, ordered alloys and semimetals, every crystal of over 24 atoms, and those with Pr, Nd or a noble gas.", "properties": {"valence offset": {"bar": "missed, with a mean error in a change of 0.92 eV, against a bar of 0.35 and 1.76 for predicting no change", "least_change_taken_as_resolved": "0.95 eV"}, "conduction offset": {"bar": "missed, with a mean error in a change of 0.70 eV, against a bar of 0.35 and 1.42 for predicting no change", "least_change_taken_as_resolved": "0.95 eV"}}}, "known_limit": "Our DFT code often warns that a k-mesh, which is shifted off Γ, lacks the crystal's symmetry. For 107 bulk crystals with that warning, the HSE06 gaps were within 0.1 eV of VASP's. Its effect on the slabs is untested.", "warnings": ["Only those faces of Bi₂Se₃O₁₀ that have small cells were tried, so it may have one of lower energy.", "Nothing tests how far the two crystals would react in time, or whether this interface could be grown. Other faces, endings or oxygen contents can give very different values."], "caution": "Some of these results are doubtful; see the notes after them.", "substrate": {"formula": "ZnAs2", "space_group": "P2_1/c", "lattice_lengths_A": [9.262, 7.651, 7.978], "face": "(100)", "cells_in_the_ending": 1, "outer_planes_before_relaxing": "Zn₂As₂, As₄ at 1.3 Å, Zn₂As₂ at 2.8 Å", "on_the_relaxed_bare_face": "each element's outermost atom lies at a depth of 0.0 Å for As and 0.5 Å for Zn", "hse06_gap_eV": 0.88, "r2scan_rvv10_gap_without_spin_orbit_coupling_eV": 0.49, "spin_orbit_coupling_included": true, "bare_ionisation_energy_eV": 4.61, "bare_electron_affinity_eV": 3.73}, "film": {"formula": "Bi2Se3O10", "space_group": "C2/c", "lattice_lengths_A": [15.754, 7.417, 8.029], "face": "(100)", "cells_in_the_ending": 1, "outer_planes_before_relaxing": "O, SeO at 1.2 Å, O at 1.6 Å, O at 2.7 Å (the cut goes through a plane of Se₂O₄, and leaves it partly filled, with SeO₂)", "on_the_relaxed_bare_face": "each element's outermost atom lies at a depth of 0.0 Å for O, 0.9 Å for Se and 3.2 Å for Bi", "note": "The lattice lengths are the unstrained crystal's, and the bare levels the strained film's.", "hse06_gap_eV": 4.45, "r2scan_rvv10_gap_without_spin_orbit_coupling_eV": 3.95, "spin_orbit_coupling_included": true, "bare_ionisation_energy_eV": 9.15, "bare_electron_affinity_eV": 4.71}, "fit": "1 cell of Bi₂Se₃O₁₀(100) on 1 of ZnAs₂(100), with [010] along [010], in 61.0 Å² and 162 atoms; the film is strained by +3.2% and −0.6% in the plane and −0.2% along its normal", "values": {"valence_offset_eV": -4.44, "conduction_offset_eV": -0.87, "work_of_separation_J_per_m2": 0.32, "shortest_distance_across_A": 2.08, "interface_dipole_eV": 0.11, "alignment": "staggered (type II), with the lower conduction edge in Bi₂Se₃O₁₀ and the higher valence edge in ZnAs₂"}, "standard_errors": {"valence_offset_eV": 0.2, "conduction_offset_eV": 0.2, "interface_dipole_eV": 0.2}, "definitions": {"valence_offset_eV": "The film's valence edge less the substrate's.", "conduction_offset_eV": "The film's conduction edge less the substrate's.", "work_of_separation_J_per_m2": "The energy to part the interface into two relaxed slabs, with the film still strained.", "shortest_distance_across_A": "The shortest distance between an atom of the substrate and one of the film.", "interface_dipole_eV": "How far joining raises the film's levels against the substrate's, from where a common vacuum level puts them.", "standard_errors": "Rough allowances for tied endings, a field in a slab, charge in r²SCAN's bands or a semimetal's gap on the k-mesh. They aren't statistical, and leave out the method's own error."}, "search": ["the learned potential PET-MAD, with D3's dispersion, relaxed 32 placings, and has a work of separation of 0.56 J/m² for this one", "ZnAs₂ ends, before relaxing and in one cell of its face, in Zn₂As₂, As₄ at 1.3 Å, Zn₂As₂ at 2.8 Å", "Bi₂Se₃O₁₀ ends, before relaxing and in one cell of its face, in O, SeO at 1.2 Å, O at 1.6 Å, O at 2.7 Å (the cut goes through a plane of Se₂O₄, and leaves it partly filled, with SeO₂)"], "other_endings": [], "bonding": "shortest distance across 2.08 Å (O–Zn, the film's atom first); contacts within 1.17 times their covalent radii and 0.7 Å of both atoms' shortest: O–Zn 1.6 per nm² at 2.08 Å", "structure": {"cell_A": [[7.651, 0.0, 0.0], [0.0, 7.978, 0.0], [0.0, 0.0, 64.0]], "symbols": "Zn Zn As As As As As As Zn Zn As As As As Zn Zn As As As As As As Zn Zn Zn Zn As As As As As As Zn Zn As As As As Zn Zn As As As As As As Zn Zn Zn Zn As As As As As As Zn Zn As As As As Zn Zn As As As As As As Zn Zn O O Se O O Se Se O O Bi Bi O O O O O O O O Bi Bi O O Se Se O O O O Se Se O O O O Se Se O O Bi Bi O O O O O O O O Bi Bi O O Se Se O O O O Se Se O O O O Se Se O O Bi Bi O O O O O O O O Bi Bi O O Se Se O O Se O O", "substrate_atoms": 72, "positions_from_the_learned_potential_A": [[4.9, 4.98, 7.61], [6.58, 0.99, 7.61], [4.22, 0.97, 7.06], [7.25, 4.96, 7.06], [3.85, 2.94, 8.48], [7.62, 6.94, 8.49], [3.89, 7.01, 8.54], [7.59, 3.02, 8.54], [1.9, 6.97, 9.95], [1.92, 2.98, 9.95], [5.69, 3.0, 10.1], [5.79, 6.99, 10.11], [1.95, 4.98, 11.29], [1.87, 0.99, 11.29], [5.75, 1.01, 11.45], [5.72, 4.99, 11.45], [3.74, 1.01, 12.84], [0.09, 5.0, 12.84], [3.77, 4.97, 12.89], [0.06, 0.98, 12.89], [3.25, 6.99, 14.18], [0.57, 3.0, 14.18], [3.05, 2.98, 14.21], [0.77, 6.97, 14.21], [4.6, 6.98, 16.21], [6.88, 2.99, 16.21], [4.4, 2.98, 16.24], [7.08, 6.96, 16.24], [3.88, 4.99, 17.53], [7.59, 1.01, 17.53], [3.91, 0.97, 17.57], [7.57, 4.96, 17.57], [1.91, 0.99, 18.99], [1.92, 4.98, 18.99], [5.7, 4.98, 19.12], [5.77, 0.99, 19.12], [1.95, 6.98, 20.34], [1.88, 2.99, 20.34], [5.74, 2.99, 20.47], [5.73, 6.98, 20.47], [3.74, 3.01, 21.89], [0.09, 7.0, 21.89], [3.77, 6.97, 21.93], [0.06, 2.98, 21.93], [3.25, 1.01, 23.22], [0.57, 5.0, 23.22], [3.05, 4.98, 23.25], [0.77, 0.99, 23.25], [4.6, 1.0, 25.25], [6.88, 4.99, 25.25], [4.4, 4.97, 25.28], [7.08, 0.98, 25.28], [3.88, 6.99, 26.57], [7.59, 3.0, 26.57], [3.91, 2.97, 26.61], [7.57, 6.96, 26.61], [1.9, 2.97, 28.01], [1.92, 6.98, 28.01], [5.7, 7.0, 28.18], [5.78, 3.0, 28.18], [1.95, 0.98, 29.36], [1.87, 4.97, 29.32], [5.77, 5.0, 29.53], [5.75, 1.01, 29.55], [3.75, 4.95, 30.88], [0.09, 1.0, 30.95], [3.79, 1.06, 30.96], [0.07, 4.99, 30.96], [3.38, 3.02, 32.33], [0.39, 6.98, 32.36], [2.75, 6.99, 31.84], [0.93, 3.0, 32.17], [2.06, 5.08, 56.94], [4.09, 6.83, 56.3], [3.32, 5.45, 56.01], [4.37, 4.15, 55.78], [2.76, 5.48, 54.36], [7.14, 4.42, 54.42], [5.98, 0.38, 54.4], [7.56, 6.06, 54.21], [5.45, 1.97, 54.51], [1.66, 7.26, 53.53], [3.94, 3.4, 53.62], [0.64, 3.56, 53.52], [4.8, 7.63, 53.39], [7.28, 0.56, 53.21], [5.83, 4.44, 53.23], [2.07, 1.29, 51.95], [3.72, 5.22, 51.8], [1.24, 6.2, 51.73], [4.6, 2.15, 51.68], [0.15, 2.46, 51.58], [5.52, 6.55, 51.55], [1.88, 3.75, 50.89], [3.82, 7.73, 50.77], [2.37, 5.35, 50.72], [3.41, 1.41, 50.76], [6.82, 4.31, 50.28], [6.64, 0.32, 50.29], [0.86, 1.75, 49.21], [4.94, 5.73, 49.22], [7.57, 0.43, 48.93], [5.89, 4.42, 48.92], [4.95, 3.1, 48.62], [0.86, 7.09, 48.63], [6.64, 0.55, 47.56], [6.81, 4.54, 47.55], [3.45, 7.4, 47.13], [2.36, 3.42, 47.13], [3.88, 1.06, 47.12], [1.93, 5.06, 47.12], [5.54, 2.31, 46.28], [0.26, 6.31, 46.28], [4.67, 6.69, 46.17], [1.14, 2.7, 46.17], [3.65, 3.51, 45.91], [2.16, 7.49, 45.91], [5.99, 4.38, 44.67], [7.47, 0.39, 44.67], [4.96, 1.19, 44.41], [0.85, 5.18, 44.42], [4.09, 5.57, 44.3], [1.72, 1.58, 44.3], [5.76, 6.81, 43.47], [0.05, 2.83, 43.47], [6.18, 0.47, 43.45], [7.27, 4.46, 43.46], [3.0, 7.33, 43.03], [2.82, 3.34, 43.04], [4.69, 4.77, 41.96], [1.12, 0.78, 41.96], [3.75, 3.45, 41.67], [2.06, 7.44, 41.66], [1.13, 6.12, 41.37], [4.69, 2.13, 41.38], [2.82, 3.57, 40.31], [2.99, 7.56, 40.3], [7.26, 2.52, 39.92], [6.22, 6.47, 39.88], [0.08, 4.13, 39.75], [5.82, 0.15, 39.82], [1.81, 5.39, 39.09], [4.11, 1.35, 39.09], [0.77, 1.69, 38.92], [5.0, 5.73, 38.96], [7.53, 6.57, 38.66], [5.93, 2.65, 38.81], [2.29, 7.34, 37.39], [3.8, 3.4, 37.36], [1.32, 4.29, 37.11], [4.78, 0.25, 37.18], [0.33, 0.6, 37.16], [5.65, 4.54, 37.1], [2.02, 1.82, 36.35], [4.11, 5.88, 36.14], [2.46, 3.46, 36.19], [3.6, 7.49, 36.21], [6.73, 2.36, 36.25], [5.48, 3.97, 34.72], [6.45, 2.64, 34.61], [5.85, 1.33, 33.87], [0.3, 3.08, 34.03]], "relaxed_positions_A": [[4.9, 4.98, 7.61], [6.58, 0.99, 7.61], [4.22, 0.97, 7.06], [7.25, 4.96, 7.06], [3.85, 2.94, 8.48], [7.62, 6.94, 8.49], [3.89, 7.01, 8.54], [7.59, 3.02, 8.54], [1.9, 6.97, 9.95], [1.92, 2.98, 9.95], [5.69, 3.0, 10.1], [5.79, 6.99, 10.11], [1.95, 4.98, 11.29], [1.87, 0.99, 11.29], [5.75, 1.01, 11.45], [5.72, 4.99, 11.45], [3.74, 1.01, 12.84], [0.09, 5.0, 12.84], [3.77, 4.97, 12.89], [0.06, 0.98, 12.89], [3.25, 6.99, 14.18], [0.57, 3.0, 14.18], [3.05, 2.98, 14.21], [0.77, 6.97, 14.21], [4.6, 6.98, 16.21], [6.88, 2.99, 16.21], [4.4, 2.98, 16.24], [7.08, 6.96, 16.24], [3.88, 4.99, 17.53], [7.59, 1.01, 17.53], [3.91, 0.97, 17.57], [7.57, 4.96, 17.57], [1.91, 0.99, 18.99], [1.92, 4.98, 18.99], [5.7, 4.98, 19.12], [5.77, 0.99, 19.12], [1.95, 6.98, 20.34], [1.88, 2.99, 20.34], [5.74, 2.99, 20.47], [5.73, 6.98, 20.47], [3.74, 3.01, 21.89], [0.09, 7.0, 21.89], [3.77, 6.97, 21.93], [0.06, 2.98, 21.93], [3.25, 1.01, 23.22], [0.57, 5.0, 23.22], [3.05, 4.98, 23.25], [0.77, 0.99, 23.25], [4.6, 1.0, 25.25], [6.88, 4.99, 25.25], [4.4, 4.97, 25.28], [7.08, 0.98, 25.28], [3.88, 6.99, 26.57], [7.59, 3.0, 26.57], [3.91, 2.97, 26.61], [7.57, 6.96, 26.61], [1.9, 2.98, 28.05], [1.92, 6.98, 28.04], [5.7, 6.98, 28.16], [5.78, 2.99, 28.17], [1.95, 0.98, 29.4], [1.87, 4.99, 29.39], [5.77, 4.99, 29.51], [5.76, 0.99, 29.52], [3.76, 4.93, 30.93], [0.08, 0.96, 30.98], [3.8, 1.05, 30.99], [0.05, 5.02, 31.01], [3.38, 3.0, 32.38], [0.44, 6.99, 32.45], [2.81, 6.97, 31.89], [0.95, 2.99, 32.08], [2.01, 5.08, 56.9], [4.04, 6.83, 56.26], [3.27, 5.44, 55.97], [4.32, 4.15, 55.73], [2.72, 5.47, 54.31], [7.1, 4.42, 54.37], [5.93, 0.38, 54.35], [7.51, 6.06, 54.16], [5.4, 1.97, 54.47], [1.61, 7.26, 53.49], [3.9, 3.4, 53.58], [0.59, 3.56, 53.47], [4.75, 7.62, 53.35], [7.24, 0.55, 53.17], [5.78, 4.44, 53.18], [2.03, 1.28, 51.91], [3.68, 5.22, 51.75], [1.19, 6.19, 51.69], [4.55, 2.15, 51.64], [0.11, 2.46, 51.54], [5.48, 6.54, 51.51], [1.84, 3.75, 50.85], [3.77, 7.73, 50.72], [2.32, 5.35, 50.68], [3.36, 1.41, 50.72], [6.78, 4.31, 50.24], [6.6, 0.32, 50.25], [0.81, 1.75, 49.17], [4.9, 5.73, 49.17], [7.53, 0.43, 48.88], [5.84, 4.42, 48.87], [4.91, 3.09, 48.58], [0.82, 7.09, 48.59], [6.6, 0.55, 47.52], [6.77, 4.54, 47.5], [3.4, 7.4, 47.09], [2.32, 3.42, 47.08], [3.83, 1.06, 47.08], [1.88, 5.05, 47.07], [5.5, 2.3, 46.24], [0.22, 6.3, 46.24], [4.63, 6.68, 46.13], [1.09, 2.7, 46.13], [3.6, 3.51, 45.87], [2.12, 7.49, 45.87], [5.94, 4.37, 44.63], [7.42, 0.39, 44.63], [4.91, 1.19, 44.37], [0.8, 5.17, 44.37], [4.04, 5.56, 44.26], [1.67, 1.57, 44.26], [5.72, 6.81, 43.43], [0.0, 2.82, 43.43], [6.14, 0.47, 43.41], [7.23, 4.46, 43.41], [2.95, 7.33, 42.98], [2.77, 3.34, 43.0], [4.64, 4.77, 41.92], [1.07, 0.77, 41.92], [3.7, 3.45, 41.63], [2.02, 7.44, 41.62], [1.08, 6.11, 41.33], [4.64, 2.13, 41.33], [2.77, 3.57, 40.26], [2.94, 7.56, 40.25], [7.23, 2.52, 39.84], [6.19, 6.49, 39.82], [0.06, 4.13, 39.66], [5.78, 0.17, 39.8], [1.77, 5.4, 38.96], [4.08, 1.33, 38.97], [0.69, 1.66, 38.82], [4.96, 5.77, 38.93], [7.49, 6.58, 38.59], [5.85, 2.68, 38.8], [2.32, 7.35, 37.35], [3.79, 3.41, 37.3], [1.33, 4.32, 37.02], [4.8, 0.25, 37.11], [0.32, 0.61, 36.99], [5.66, 4.52, 37.03], [2.05, 1.82, 36.31], [4.12, 5.88, 36.08], [2.47, 3.46, 36.09], [3.6, 7.48, 36.15], [6.77, 2.41, 36.31], [5.47, 3.94, 34.79], [6.48, 2.62, 34.63], [5.86, 1.26, 34.04], [0.29, 3.08, 34.05]], "largest_force_eV_per_A": 0.024}, "notes_on_the_results": {"warnings": ["Bi₂Se₃O₁₀'s bare levels, and so the dipole, are those of its partly filled plane, and may be far from a real surface's. So may the line-up, where the crystals hardly bond.", "In r²SCAN's narrower gaps the two crystals' bands overlap, so charge that passes between them may make the offsets too small.", "The joined cell has rearranged, moving an atom of O in Bi₂Se₃O₁₀ by 1.7 Å, and another search could end elsewhere.", "The comparison with measurements had no search of the whole zone, and took every spin–orbit shift from r²SCAN, so it doesn't test how the edges of Bi₂Se₃O₁₀ are found here."]}, "run_times": ["structure search with the learned potential PET-MAD and D3 (162 atoms): 525 s on 16 vCPUs (Intel Xeon).", "r²SCAN+rVV10 potentials and edges of a bulk crystal in our DFT code, 2 runs (24 to 30 atoms): 12 to 14 s each on 16 vCPUs (AMD EPYC).", "HSE06 band edges of a bulk crystal in our DFT code, 2 runs (24 to 30 atoms): 10 s each on 60 vCPUs (AMD EPYC).", "r²SCAN+rVV10 relaxation of a slab in our DFT code, 3 runs (72 to 162 atoms): 57 to 878 s each on 16 vCPUs (AMD EPYC, Intel Xeon).", "r²SCAN+rVV10 single point of a slab in our DFT code, 3 runs (72 to 162 atoms): 121 to 620 s each on 16 vCPUs (Intel Xeon).", "HSE06 band edges of ZnAs₂, at listed points and over the zone, in our DFT code (24 atoms): 34 s on 16 vCPUs (AMD EPYC).", "HSE06 band edges of Bi₂Se₃O₁₀, at listed points and over the zone, in our DFT code (30 atoms): 31 s on 16 vCPUs (Intel Xeon).", "HSE06 band edges of Bi₂Se₃O₁₀ over the zone, without and with spin–orbit coupling, each started from r²SCAN, in our DFT code (30 atoms): 659 s on 16 vCPUs (Intel Xeon)."]}